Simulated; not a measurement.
{"material": "Pmn2₁ Cu₂CdSiS₄(010) on C2/m As₂Te₃(001)", "family": "junctions of semiconductors and insulators", "design": {"substrate": "As2Te3", "film": "Cu2CdSiS4", "fit": 1}, "method": "One abrupt interface between two stoichiometric slabs in vacuum, at 0 K, with the film strained to the substrate. Indices are on the axes of each space group's standard setting. Each crystal was relaxed beforehand in r²SCAN+rVV10 in VASP. The learned potential PET-MAD ranked its faces and endings, and with D3 chose the arrangement, and but for magnetic metals and some other magnets set the film's thinning and inner displacements and each slab's far face, which DFT holds as they are. r²SCAN+rVV10 in our DFT code (PAW, 480 eV, dipole correction) relaxed up to 6 Å on each side of the interface, and the same atoms of each slab alone, for up to three pairs of endings. The values are those of the pair with the highest work of separation less the cost of its two cuts, which is the potential's less what the bare slabs gain in DFT. Band edges are those of the unstrained bulk crystals in HSE06, plus any spin–orbit shift from r²SCAN in VASP, lined up by the atoms' potentials in each slab's middle, and followed to the interface along any field there.", "check_against_measurements": {"summary": "The valence offsets were compared with published measurements on 103 pairs, whatever face was measured, and the conduction offsets on 40, many of them derived from measured gaps. They were 0.91 and 0.93 eV off (root mean square). Half of the valence offsets were within 0.38 eV, but 19 missed by over 1 eV, and the worst by 3.9 eV. Sorted afterwards, those with a face that is said to be made neutral by a partly filled plane, or with a warning of a field, did no better than predicting no change, and those with a gap of over 6 eV were about 1.2 eV off. The work and the dipole are unchecked. About a fifth of the library was added after this comparison: most of its magnets, ordered alloys and semimetals, every crystal of over 24 atoms, and those with Pr, Nd or a noble gas.", "properties": {"valence offset": {"bar": "missed, with a mean error in a change of 0.92 eV, against a bar of 0.35 and 1.76 for predicting no change", "least_change_taken_as_resolved": "0.95 eV"}, "conduction offset": {"bar": "missed, with a mean error in a change of 0.70 eV, against a bar of 0.35 and 1.42 for predicting no change", "least_change_taken_as_resolved": "0.95 eV"}}}, "known_limit": "Our DFT code often warns that a k-mesh, which is shifted off Γ, lacks the crystal's symmetry. For 107 bulk crystals with that warning, the HSE06 gaps were within 0.1 eV of VASP's. Its effect on the slabs is untested.", "warnings": ["Spin–orbit coupling may close or invert As₂Te₃'s gap, which these edges don't allow for, so they may be out by a few tenths of an eV.", "Nothing tests how far the two crystals would react in time, or whether this interface could be grown. Other faces, endings or oxygen contents can give very different values."], "substrate": {"formula": "As2Te3", "space_group": "C2/m", "lattice_lengths_A": [14.653, 4.022, 10.022], "face": "(001)", "cells_in_the_ending": 1, "outer_planes_before_relaxing": "As, Te at 1.0 Å, Te at 1.5 Å, As at 3.0 Å", "on_the_relaxed_bare_face": "each element's outermost atom lies at a depth of 0.0 Å for As and 0.8 Å for Te", "hse06_gap_eV": 0.67, "r2scan_rvv10_gap_without_spin_orbit_coupling_eV": 0.57, "spin_orbit_coupling_included": true, "bare_ionisation_energy_eV": 4.89, "bare_electron_affinity_eV": 4.23}, "film": {"formula": "Cu2CdSiS4", "space_group": "Pmn2_1", "lattice_lengths_A": [7.579, 6.415, 6.223], "face": "(010)", "cells_in_the_ending": 1, "outer_planes_before_relaxing": "Cu₂S₂, SiS at 0.9 Å, CdS at 1.2 Å", "on_the_relaxed_bare_face": "each element's outermost atom lies at a depth of 0.0 Å for S, 0.8 Å for Cu, 1.1 Å for Si and 1.4 Å for Cd", "note": "The lattice lengths are the unstrained crystal's, and the bare levels the strained film's.", "hse06_gap_eV": 2.36, "r2scan_rvv10_gap_without_spin_orbit_coupling_eV": 1.44, "spin_orbit_coupling_included": true, "bare_ionisation_energy_eV": 5.96, "bare_electron_affinity_eV": 3.61}, "fit": "2 cells of Cu₂CdSiS₄(010) on 3 of As₂Te₃(001), with [10-1] along [1-30], in 88.4 Å² and 218 atoms; the film is strained by −3.1% and −3.3% in the plane and +3.6% along its normal", "values": {"valence_offset_eV": -0.97, "conduction_offset_eV": 0.72, "work_of_separation_J_per_m2": 0.3, "shortest_distance_across_A": 2.42, "interface_dipole_eV": 0.09, "alignment": "straddling (type I), with the lower conduction edge in As₂Te₃ and the higher valence edge in As₂Te₃"}, "standard_errors": {}, "definitions": {"valence_offset_eV": "The film's valence edge less the substrate's.", "conduction_offset_eV": "The film's conduction edge less the substrate's.", "work_of_separation_J_per_m2": "The energy to part the interface into two relaxed slabs, with the film still strained.", "shortest_distance_across_A": "The shortest distance between an atom of the substrate and one of the film.", "interface_dipole_eV": "How far joining raises the film's levels against the substrate's, from where a common vacuum level puts them."}, "search": ["the learned potential PET-MAD, with D3's dispersion, relaxed 32 placings, and has a work of separation of 0.33 J/m² for this one", "As₂Te₃ ends, before relaxing and in one cell of its face, in As, Te at 1.0 Å, Te at 1.5 Å, As at 3.0 Å", "Cu₂CdSiS₄ ends, before relaxing and in one cell of its face, in Cu₂S₂, SiS at 0.9 Å, CdS at 1.2 Å"], "other_endings": [], "bonding": "shortest distance across 2.42 Å (Cu–As, the film's atom first); contacts within 1.17 times their covalent radii and 0.7 Å of both atoms' shortest: Cu–As 1.1 per nm² at 2.42 Å", "structure": {"cell_A": [[-6.032, -7.327, 0.0], [6.032, -7.327, 0.0], [0.0, 0.0, 69.12]], "symbols": "As Te Te As Te Te As Te Te As As Te Te As Te Te As Te Te As As Te Te As Te Te As Te Te As As Te Te As Te Te As Te Te As As Te Te As Te Te As Te Te As As Te Te As Te Te As Te Te As As Te Te As Te Te As Te Te As As Te Te As Te Te As Te Te As As Te Te As Te Te As Te Te As S S Cu Cu S Si Cd S S Cd Si S Cu Cu S S S S Cu Cu S Si Cd S S Cd Si S Cu Cu S S S S Cu Cu S Si Cd S S Cd Si S Cu Cu S S S S Cu Cu S Si Cd S S Cd Si S Cu Cu S S S S Cu Cu S Si Cd S S Cd Si S Cu Cu S S S S Cu Cu S Si Cd S S Cd Si S Cu Cu S S S S Cu Cu S Si Cd S S Cd Si S Cu Cu S S S S Cu Cu S Si Cd S S Cd Si S Cu Cu S S", "substrate_atoms": 90, "positions_from_the_learned_potential_A": [[0.01, -0.35, 6.82], [-2.01, -5.22, 7.67], [4.04, -8.75, 8.26], [-0.0, -6.03, 9.64], [0.0, -3.52, 10.73], [-2.01, -7.03, 11.39], [-2.01, -4.5, 12.49], [4.02, -9.21, 13.94], [0.0, -5.41, 14.42], [0.0, -2.97, 15.44], [-2.01, -6.78, 16.7], [-2.01, -4.35, 17.72], [4.02, -7.87, 18.19], [0.0, -5.25, 19.65], [0.0, -2.72, 20.74], [-2.01, -6.23, 21.39], [-2.01, -3.69, 22.48], [4.02, -8.4, 23.93], [0.0, -4.6, 24.41], [0.0, -2.16, 25.43], [-2.01, -5.97, 26.69], [-2.01, -3.54, 27.71], [0.0, -7.06, 28.18], [0.0, -4.44, 29.64], [0.06, -1.92, 30.7], [-2.01, -5.46, 31.36], [-2.01, -2.93, 32.41], [4.03, -7.51, 33.57], [-0.08, -3.71, 34.4], [-0.21, -1.25, 35.28], [-2.0, -7.68, 6.82], [2.01, -5.22, 7.67], [-4.01, -8.75, 8.26], [4.02, -6.03, 9.64], [-2.01, -10.85, 10.73], [2.01, -7.03, 11.39], [2.01, -4.5, 12.49], [-4.02, -9.21, 13.94], [4.02, -5.41, 14.42], [-2.01, -10.3, 15.44], [2.01, -6.78, 16.7], [2.01, -4.35, 17.72], [-4.02, -7.87, 18.19], [4.02, -5.25, 19.65], [-2.01, -10.05, 20.74], [2.01, -6.23, 21.39], [2.01, -3.69, 22.48], [-4.02, -8.4, 23.93], [-2.01, -11.92, 24.41], [-2.01, -9.49, 25.43], [2.01, -5.97, 26.69], [2.01, -3.54, 27.71], [4.02, -7.06, 28.18], [-2.01, -11.77, 29.64], [-2.01, -9.26, 30.76], [1.96, -5.42, 31.4], [2.0, -2.92, 32.53], [-3.99, -7.6, 34.14], [-2.0, -11.24, 34.45], [-2.01, -8.86, 35.52], [2.03, -7.68, 6.82], [0.0, -12.55, 7.67], [0.01, -8.75, 8.26], [-4.03, -6.03, 9.64], [2.01, -10.85, 10.73], [-0.0, -14.36, 11.39], [-0.0, -11.83, 12.49], [-0.0, -9.21, 13.94], [-4.02, -5.41, 14.42], [2.01, -10.3, 15.44], [-0.0, -14.11, 16.7], [0.0, -11.68, 17.72], [0.0, -7.87, 18.19], [-4.02, -5.25, 19.65], [2.01, -10.05, 20.74], [0.0, -13.55, 21.39], [-0.0, -11.02, 22.48], [-0.0, -8.4, 23.93], [2.01, -11.92, 24.41], [2.01, -9.49, 25.43], [-0.0, -13.3, 26.69], [0.0, -10.87, 27.71], [-4.02, -7.06, 28.18], [2.01, -11.77, 29.64], [1.97, -9.24, 30.7], [0.04, -12.75, 31.39], [0.01, -10.25, 32.53], [-0.07, -7.59, 34.09], [2.1, -11.02, 34.4], [2.22, -8.54, 35.22], [-1.78, -2.17, 62.3], [-1.78, -6.14, 62.29], [0.23, -2.37, 61.41], [0.23, -5.95, 61.42], [-4.6, -7.82, 61.43], [3.56, -7.82, 61.21], [-2.28, -4.15, 60.85], [1.18, -4.16, 60.57], [4.08, -7.82, 59.1], [-5.45, -7.82, 59.0], [0.54, -4.16, 58.53], [-1.58, -4.16, 58.43], [-2.51, -9.54, 57.72], [3.52, -6.1, 57.72], [1.28, -2.44, 57.52], [1.28, -5.87, 57.52], [-1.76, -2.16, 55.54], [-1.76, -6.15, 55.54], [0.48, -2.4, 55.4], [0.48, -5.92, 55.4], [-4.62, -7.82, 54.6], [3.53, -7.82, 54.46], [-2.47, -4.16, 54.19], [1.06, -4.16, 54.06], [4.07, -7.82, 52.39], [-5.49, -7.82, 52.26], [0.52, -4.16, 51.99], [-1.6, -4.16, 51.85], [-2.54, -9.58, 51.05], [3.5, -6.06, 51.05], [1.26, -2.49, 50.91], [1.26, -5.83, 50.91], [-1.76, -2.16, 48.9], [-1.76, -6.15, 48.9], [0.48, -2.4, 48.75], [0.48, -5.92, 48.75], [-4.62, -7.82, 47.96], [3.53, -7.82, 47.81], [-2.47, -4.16, 47.55], [1.06, -4.16, 47.42], [4.07, -7.82, 45.74], [-5.49, -7.82, 45.61], [0.52, -4.16, 45.34], [-1.6, -4.16, 45.2], [-2.54, -9.58, 44.41], [3.5, -6.06, 44.41], [1.26, -2.49, 44.26], [1.26, -5.83, 44.26], [-1.76, -2.21, 42.25], [-1.78, -6.08, 42.25], [0.49, -2.46, 42.1], [0.46, -5.91, 42.12], [-4.61, -7.85, 41.37], [3.54, -7.82, 41.26], [-2.43, -4.14, 40.72], [0.98, -4.19, 40.69], [4.16, -7.77, 39.2], [-5.36, -7.74, 38.99], [0.54, -4.13, 38.58], [-1.59, -4.08, 38.24], [-2.52, -9.43, 37.86], [3.22, -5.96, 38.35], [1.32, -2.42, 37.62], [1.22, -5.79, 37.45], [-1.78, -9.49, 62.3], [4.25, -6.14, 62.29], [0.23, -9.7, 61.41], [0.23, -13.28, 61.42], [1.43, -7.82, 61.43], [-2.47, -7.82, 61.21], [-2.28, -11.48, 60.85], [1.18, -11.49, 60.57], [-1.95, -7.82, 59.1], [0.58, -7.82, 59.0], [0.54, -11.48, 58.53], [-1.58, -11.48, 58.43], [3.52, -9.54, 57.72], [-2.51, -6.1, 57.72], [1.28, -9.77, 57.52], [-4.75, -5.87, 57.52], [-1.76, -9.49, 55.54], [4.28, -6.15, 55.54], [0.48, -9.72, 55.4], [0.48, -13.25, 55.4], [1.42, -7.82, 54.6], [-2.5, -7.82, 54.46], [-2.47, -11.48, 54.19], [1.06, -11.49, 54.06], [-1.96, -7.82, 52.39], [0.54, -7.82, 52.26], [0.52, -11.48, 51.99], [-1.6, -11.49, 51.85], [3.49, -9.58, 51.05], [-2.54, -6.06, 51.05], [1.26, -9.81, 50.91], [-4.77, -5.83, 50.91], [-1.76, -9.49, 48.9], [4.28, -6.15, 48.9], [0.48, -9.72, 48.75], [0.48, -13.25, 48.75], [1.42, -7.82, 47.96], [-2.5, -7.82, 47.81], [-2.47, -11.48, 47.55], [1.06, -11.49, 47.42], [-1.96, -7.82, 45.74], [0.54, -7.82, 45.61], [0.52, -11.48, 45.34], [-1.6, -11.49, 45.2], [3.49, -9.58, 44.41], [-2.54, -6.06, 44.41], [1.26, -9.81, 44.26], [-4.77, -5.83, 44.26], [-1.74, -9.5, 42.27], [4.28, -6.12, 42.28], [0.5, -9.78, 42.1], [0.49, -13.25, 42.11], [1.43, -7.83, 41.39], [-2.5, -7.8, 41.25], [-2.53, -11.47, 40.9], [1.07, -11.52, 40.77], [-1.87, -7.73, 39.2], [0.67, -7.67, 39.02], [0.47, -11.49, 38.71], [-1.65, -11.41, 38.5], [3.24, -9.56, 38.29], [-2.82, -5.93, 38.35], [1.12, -9.75, 37.7], [1.17, -13.1, 37.53]], "relaxed_positions_A": [[0.01, -0.35, 6.82], [-2.01, -5.22, 7.67], [4.04, -8.75, 8.26], [-0.0, -6.03, 9.64], [0.0, -3.52, 10.73], [-2.01, -7.03, 11.39], [-2.01, -4.5, 12.49], [4.02, -9.21, 13.94], [0.0, -5.41, 14.42], [0.0, -2.97, 15.44], [-2.01, -6.78, 16.7], [-2.01, -4.35, 17.72], [4.02, -7.87, 18.19], [0.0, -5.25, 19.65], [0.0, -2.72, 20.74], [-2.01, -6.23, 21.39], [-2.01, -3.69, 22.48], [4.02, -8.4, 23.93], [0.0, -4.6, 24.41], [0.0, -2.16, 25.43], [-2.01, -5.97, 26.69], [-2.01, -3.54, 27.71], [0.0, -7.06, 28.18], [0.0, -4.44, 29.64], [0.06, -1.93, 30.73], [-2.02, -5.46, 31.35], [-2.01, -2.96, 32.44], [4.04, -7.54, 33.5], [-0.08, -3.74, 34.4], [-0.18, -1.26, 35.21], [-2.0, -7.68, 6.82], [2.01, -5.22, 7.67], [-4.01, -8.75, 8.26], [4.02, -6.03, 9.64], [-2.01, -10.85, 10.73], [2.01, -7.03, 11.39], [2.01, -4.5, 12.49], [-4.02, -9.21, 13.94], [4.02, -5.41, 14.42], [-2.01, -10.3, 15.44], [2.01, -6.78, 16.7], [2.01, -4.35, 17.72], [-4.02, -7.87, 18.19], [4.02, -5.25, 19.65], [-2.01, -10.05, 20.74], [2.01, -6.23, 21.39], [2.01, -3.69, 22.48], [-4.02, -8.4, 23.93], [-2.01, -11.92, 24.41], [-2.01, -9.49, 25.43], [2.01, -5.97, 26.69], [2.01, -3.54, 27.71], [4.02, -7.06, 28.18], [-2.01, -11.77, 29.64], [-2.01, -9.27, 30.78], [1.97, -5.44, 31.38], [2.0, -2.97, 32.51], [-3.98, -7.63, 34.04], [-2.0, -11.26, 34.45], [-2.01, -8.89, 35.44], [2.03, -7.68, 6.82], [0.0, -12.55, 7.67], [0.01, -8.75, 8.26], [-4.03, -6.03, 9.64], [2.01, -10.85, 10.73], [-0.0, -14.36, 11.39], [0.0, -11.83, 12.49], [0.0, -9.21, 13.94], [-4.02, -5.41, 14.42], [2.01, -10.3, 15.44], [0.0, -14.11, 16.7], [0.0, -11.68, 17.72], [0.0, -7.87, 18.19], [-4.02, -5.25, 19.65], [2.01, -10.05, 20.74], [0.0, -13.55, 21.39], [0.0, -11.02, 22.48], [0.0, -8.4, 23.93], [2.01, -11.92, 24.41], [2.01, -9.49, 25.43], [0.0, -13.3, 26.69], [0.0, -10.87, 27.71], [-4.02, -7.06, 28.18], [2.01, -11.77, 29.64], [1.96, -9.25, 30.72], [0.04, -12.76, 31.38], [0.01, -10.28, 32.5], [-0.06, -7.6, 33.97], [2.08, -11.03, 34.4], [2.18, -8.53, 35.14], [-1.79, -2.17, 62.33], [-1.79, -6.14, 62.32], [0.22, -2.37, 61.44], [0.22, -5.95, 61.45], [-4.61, -7.82, 61.46], [3.55, -7.82, 61.24], [-2.29, -4.15, 60.87], [1.17, -4.16, 60.59], [4.07, -7.82, 59.13], [-5.46, -7.82, 59.03], [0.53, -4.16, 58.56], [-1.59, -4.16, 58.46], [-2.52, -9.54, 57.75], [3.51, -6.1, 57.75], [1.27, -2.45, 57.55], [1.27, -5.87, 57.55], [-1.77, -2.16, 55.57], [-1.77, -6.15, 55.57], [0.47, -2.4, 55.42], [0.47, -5.92, 55.42], [-4.62, -7.82, 54.63], [3.52, -7.82, 54.49], [-2.48, -4.16, 54.22], [1.05, -4.16, 54.09], [4.06, -7.82, 52.41], [-5.5, -7.82, 52.28], [0.51, -4.16, 52.02], [-1.61, -4.16, 51.87], [-2.55, -9.58, 51.08], [3.49, -6.06, 51.08], [1.25, -2.49, 50.93], [1.25, -5.83, 50.93], [-1.77, -2.16, 48.93], [-1.77, -6.15, 48.92], [0.47, -2.4, 48.78], [0.47, -5.92, 48.78], [-4.62, -7.82, 47.98], [3.52, -7.82, 47.84], [-2.48, -4.16, 47.57], [1.05, -4.16, 47.44], [4.06, -7.82, 45.77], [-5.5, -7.82, 45.64], [0.51, -4.16, 45.37], [-1.61, -4.16, 45.23], [-2.55, -9.58, 44.43], [3.49, -6.06, 44.44], [1.25, -2.49, 44.29], [1.25, -5.83, 44.29], [-1.77, -2.21, 42.27], [-1.79, -6.09, 42.28], [0.47, -2.44, 42.12], [0.46, -5.93, 42.14], [-4.63, -7.85, 41.37], [3.53, -7.81, 41.27], [-2.44, -4.15, 40.74], [0.99, -4.19, 40.73], [4.13, -7.76, 39.21], [-5.4, -7.77, 38.99], [0.57, -4.14, 38.61], [-1.56, -4.1, 38.3], [-2.48, -9.42, 37.75], [3.27, -5.92, 38.33], [1.33, -2.42, 37.65], [1.24, -5.82, 37.5], [-1.79, -9.5, 62.33], [4.24, -6.14, 62.32], [0.22, -9.7, 61.44], [0.22, -13.28, 61.45], [1.42, -7.82, 61.46], [-2.48, -7.82, 61.24], [-2.29, -11.48, 60.87], [1.17, -11.49, 60.59], [-1.96, -7.82, 59.13], [0.57, -7.82, 59.03], [0.53, -11.48, 58.56], [-1.59, -11.49, 58.46], [3.51, -9.54, 57.75], [-2.52, -6.1, 57.75], [1.27, -9.77, 57.55], [-4.76, -5.87, 57.55], [-1.77, -9.49, 55.57], [4.27, -6.15, 55.57], [0.47, -9.72, 55.42], [0.47, -13.25, 55.42], [1.41, -7.82, 54.63], [-2.51, -7.82, 54.49], [-2.48, -11.49, 54.22], [1.05, -11.49, 54.09], [-1.97, -7.82, 52.41], [0.53, -7.82, 52.28], [0.51, -11.49, 52.02], [-1.61, -11.49, 51.87], [3.48, -9.58, 51.08], [-2.55, -6.06, 51.08], [1.25, -9.82, 50.93], [-4.78, -5.83, 50.93], [-1.77, -9.49, 48.93], [4.27, -6.15, 48.92], [0.47, -9.72, 48.78], [0.47, -13.25, 48.78], [1.41, -7.82, 47.98], [-2.51, -7.82, 47.84], [-2.48, -11.49, 47.57], [1.05, -11.49, 47.44], [-1.97, -7.82, 45.77], [0.53, -7.82, 45.64], [0.51, -11.49, 45.37], [-1.61, -11.49, 45.23], [3.48, -9.58, 44.43], [-2.55, -6.06, 44.44], [1.25, -9.82, 44.29], [-4.78, -5.83, 44.29], [-1.75, -9.5, 42.29], [4.27, -6.12, 42.3], [0.49, -9.76, 42.12], [0.47, -13.27, 42.14], [1.41, -7.83, 41.38], [-2.51, -7.81, 41.26], [-2.53, -11.46, 40.91], [1.06, -11.53, 40.81], [-1.91, -7.76, 39.21], [0.6, -7.69, 39.02], [0.49, -11.49, 38.73], [-1.63, -11.37, 38.54], [3.28, -9.59, 38.31], [-2.79, -5.93, 38.31], [1.16, -9.76, 37.73], [1.17, -13.12, 37.56]], "largest_force_eV_per_A": 0.016}, "run_times": ["structure search with the learned potential PET-MAD and D3 (218 atoms): 339 s on 16 vCPUs (Intel Xeon).", "r²SCAN+rVV10 potentials and edges of a bulk crystal in our DFT code, 2 runs (10 to 16 atoms): 6 to 8 s each on 16 vCPUs (AMD EPYC).", "HSE06 band edges of a bulk crystal in our DFT code, 2 runs (10 to 16 atoms): 19 to 22 s each on 16 vCPUs (AMD EPYC).", "r²SCAN+rVV10 relaxation of a slab in our DFT code, 3 runs (90 to 218 atoms): 178 to 1,540 s each on 16 vCPUs (Intel Xeon).", "r²SCAN+rVV10 single point of a slab in our DFT code, 3 runs (90 to 218 atoms): 79 to 397 s each on 16 vCPUs (Intel Xeon)."]}